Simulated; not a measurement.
{"film": "amorphous In–Zn oxide (In:Zn = 2:1)", "defect": "an oxygen vacancy", "series": "Oxygen vacancies in amorphous In–Zn oxide (In:Zn = 2:1), from site to site", "method": "Plane-wave PAW DFT in our DFT code, at the one k-point (¼, ¼, ¼) and at the film's own fixed lattice. r²SCAN found the structures, with the middle of a smooth cutoff at 330 eV in the searches and then at 540 eV. HSE06, DD-PBE0 and HISS are single points at those structures, at 510 eV. DD-PBE0 has 1/ε∞ = 0.246 of exact exchange, by the film's calculated ε∞, and HISS is a double range-separated hybrid. An even number of electrons was relaxed without spin, and then tested for a lower magnetic state in r²SCAN, but in the hybrids only at saddles with a narrow gap. \"HSE06, relaxed\" is no single point, but has each structure converged again in HSE06. At each charge DFT relaxed starting structures about the site, and for a full shell that stayed there a learned potential proposed more. The lowest form at the site was taken, which needn't be the lowest in the cell. Where hops were searched, it then settled, step by step, into any lower minimum that it reaches with its electrons kept, either over less than 0.2 eV or, if that minimum is no hop away, by a way no higher than its lowest hop. Values are for the settled form unless they say otherwise. A vacancy lies at that O site of the perfect film which is left over when all O are matched to those by the least movement, so it can move while trapped electrons stay on some of the same metals. An ionised one often settles at another site, and its main level then includes that move. Annealing, which wasn't done, would let an ionised one find lower sites and the glass close up further about it, and so raise its levels. A hop moves an O or H by over 1.5 Å to another site, or changes what an H is bonded to. It keeps any trapped electrons at every minimum and saddle on its way, and in r²SCAN has a barrier back of at least 0.15 eV. Its barrier is r²SCAN's highest saddle over the start, with no zero-point energy or correction for images. Where it has several, those within 0.1 eV of that one were tested too, and some lower ones, as where its prefactor is large. Its rate adds the waiting time over any of them that lengthens the wait by a quarter or more in some method. An untested one may still be the slowest. A rate is along that one way, and counts no time in any minimum but the start. A hop's end may fall further. A single hop may be undone, so these aren't the activation energies of diffusion. Climbing-image nudged elastic bands (NEBs) ran towards the likeliest neighbouring minima. A saddle was sought at each hump, and any that converged was relaxed down both sides, until saddles, or NEBs with no hump, joined the two ends, or a few rounds had run. The lowest hops found are given, with each sort of end in turn. Rates are from harmonic transition-state theory with quantum modes and no thermal expansion, times Skodje and Truhlar's tunnelling factor for a parabolic barrier. A prefactor is one saddle's rate divided by exp(−barrier/kT), so it includes the zero-point energy, which the barrier leaves out. Every method's rate has r²SCAN's prefactor, in which any other mode within 15 cm⁻¹ of zero counts as 15. The modes are the whole cell's, at the lower cutoff. Structures and charges are r²SCAN's. In, Ga and Zn count as bonded to O within 2.65, 2.35 and 2.5 Å, and to H within 2.45, 2.2 and 2.25. A bond to O is broken or made if it passes that by 0.15 Å on both sides. Coordinates are in Å from the O, the vacant site, the H or the middle of two H.", "film's_making": "The film is modelled by 8 cubic, periodic and stoichiometric cells of 168 atoms, with no surface and no hydrogen of their own. A learned potential cooled each from a melt, at 30 K/ps from 1,900 to 700 K, at no pressure. Most compositions were cooled more slowly, but those like this one then tend to crystallise. r²SCAN relaxed the cells to zero pressure, though a cube keeps a shear stress of about 1 GPa, and aged them: it put a vacancy (neutral, and +2) or a proton at each O, or a hydride beside each metal atom, relaxed, undid that and relaxed again, and kept any form that was over 0.04 eV lower with no O–O or metal–metal bond. A wider search can still find lower ones. A sputtered or ALD film isn't made so, and its structure may differ.", "known_errors": "At 34 sites r²SCAN's search was repeated with twice the effort and another seed. Of their 50 lowest barriers, 37 stayed within 0.05 eV. The rest moved by a median of 24%, and three several-fold, mostly as the defect began in another form. At the full cutoff and with opposite finite differences, 12 hops' r²SCAN prefactors moved by 0.08 of a decade (root mean square; 20%), but the harmonic approximation itself wasn't tested. Converged again in cells eight times as large, in r²SCAN at the lower cutoff, 61 barriers moved by 0.10 eV (root mean square; 12% of their mean), and most where the defect rearranges the film widely. Nine more had saddles whose filled level lay over r²SCAN's conduction edge or within 0.3 eV of it, and at least four of those ionised. Even with their electrons kept at the defect, the nine fell by 25% on average (17% in HSE06 at those structures), and two by over 75%. At the same structures, 31 r²SCAN barriers differed in VASP by 0.05 eV (root mean square; 6%). Against the RPA at the same structures, 36 barriers of defects with H were on average 12% lower in r²SCAN, and 7 to 8% in HSE06 and DD-PBE0, while HISS's scattered by 12%. For 24 of bare vacancies, the root mean square difference was 5% in HSE06 and DD-PBE0, 10% in r²SCAN and 14% in HISS. ", "lab_check": "We found no measured barrier or rate that is known to be this defect's, so these values are unchecked. Models of films' anneals and transistors' drift that were built on like calculations have missed their tests against measurements.", "cell": {"atoms": "In48 Zn24 O96", "side_Å": 13.0, "film's_density_g/cm³": 6.48}, "site": "cell 2, site 156 (In3Zn), an O that was chosen at random, apart from its cell's others", "charges": [{"charge": "+2", "start": {"vacant_O_site_in_the_perfect_film,_which_isn't_the_chosen_one": {"its_metals_(and_how_many_O_each_has)": "Zn at 1.90 Å (4 O), In at 2.10 Å (6 O), In at 2.17 Å (5 O), In at 2.28 Å (6 O)", "Bader_charge_e": -1.29, "electron's_potential_energy_over_the_mean_at_O_eV": 0.05}}, "search": "21 relaxations at neighbouring places, 46 NEBs and 44 saddles", "hops": [{"hop": "the vacancy moves", "saddles_on_the_way": 3, "film's_change": {"furthest_move": "Zn by 2.06 Å", "move_over_0.5_Å": "1 Zn, 10 O and 3 In", "bonds_broken": "10 In–O and 2 Zn–O", "bonds_made": "6 In–O and 3 Zn–O"}, "saddle": {"its_unstable_mode_moves_most": "O", "moving_O's_metals": "Zn at 1.94 Å (4 O), In at 2.00 Å (6 O), In at 2.05 Å (5 O)", "atoms_within_3.5_Å_of_the_moving_O_xyz": "O 0.00 0.00 0.00; Zn 1.79 -0.39 -0.65; In -1.37 -1.46 0.04; In 0.09 1.85 0.87; O 2.22 1.49 -0.10; O -1.20 -1.10 -2.25; O -2.12 1.99 0.72; O 1.89 0.00 2.41; O -2.01 -0.63 2.22; In -0.03 0.51 -3.05; O 1.52 -0.94 -2.55; O 2.23 -2.17 0.22; O -0.21 -3.27 -0.84; Zn 0.28 -2.45 -2.47"}, "end": {"metals_about_the_emptied_site": "In4"}, "end_over_the_start_eV": {"r²SCAN": 0.19, "HSE06": 0.04, "DD-PBE0": 0.05, "HISS": -0.09, "HSE06, relaxed": 0.04}, "barrier_eV": {"r²SCAN": 0.68, "HSE06": 0.57, "DD-PBE0": 0.58, "HISS": 0.43, "HSE06, relaxed": 0.59}, "barrier's_range_across_methods": {"eV": 0.25, "percent_of_their_mean": 44}, "notes": ["It has no rates, as the start or the saddle has another imaginary mode, or the saddle none."]}, {"hop": "the vacancy moves", "saddles_on_the_way": 4, "film's_change": {"furthest_move": "O by 2.68 Å", "move_over_0.5_Å": "15 O, 2 Zn and 2 In", "bonds_broken": "12 In–O and 5 Zn–O", "bonds_made": "11 In–O and 4 Zn–O"}, "saddle": {"its_unstable_mode_moves_most": "O", "moving_O's_metals": "Zn at 1.85 Å (4 O), Zn at 1.91 Å (4 O), In at 2.14 Å (5 O), In at 2.60 Å (7 O)", "atoms_within_3.5_Å_of_the_moving_O_xyz": "O 0.00 0.00 0.00; Zn 1.00 1.35 -0.77; Zn -1.28 -0.33 1.37; In 0.27 -2.05 -0.56; In 2.11 0.10 1.51; O -1.74 -1.93 0.25; O 0.35 -0.56 2.55; O -0.29 2.02 -2.06; O 2.12 -1.94 0.43; O 0.04 -1.54 -2.56; O 1.87 2.21 0.87; In -1.84 0.61 -2.35; O 2.37 0.41 -1.94"}, "end": {"metals_about_the_emptied_site": "In3Zn"}, "end_over_the_start_eV": {"r²SCAN": 0.11, "HSE06": -0.01, "DD-PBE0": -0.01, "HISS": -0.26, "HSE06, relaxed": -0.04}, "barrier_eV": {"r²SCAN": 0.78, "HSE06": 0.68, "DD-PBE0": 0.68, "HISS": 0.45, "HSE06, relaxed": 0.67}, "barrier's_range_across_methods": {"eV": 0.33, "percent_of_their_mean": 50}, "notes": ["It has no rates, as the start or the saddle has another imaginary mode, or the saddle none."]}, {"hop": "the vacancy moves", "saddles_on_the_way": 4, "film's_change": {"furthest_move": "O by 3.04 Å", "move_over_0.5_Å": "8 O, 2 Zn and 3 In", "bonds_broken": "7 In–O and 3 Zn–O", "bonds_made": "7 In–O and 3 Zn–O"}, "saddle": {"its_unstable_mode_moves_most": "O", "moving_O's_metals": "Zn at 1.85 Å (4 O), In at 2.07 Å (5 O), In at 2.28 Å (7 O)", "atoms_within_3.5_Å_of_the_moving_O_xyz": "O 0.00 0.00 0.00; Zn -0.45 -1.17 1.36; In 1.68 1.20 0.25; In -0.82 1.16 -1.79; O 1.36 0.86 -1.86; O -2.30 -0.48 -1.53; O -1.94 -0.19 2.14; In 0.99 -2.60 -0.93; In -1.10 2.04 1.85; O -1.57 2.53 -0.12; O 0.92 2.15 1.94; O -0.59 -3.02 0.34; O 0.96 -1.90 2.37; In -3.09 -0.74 0.43"}, "end": {"metals_about_the_emptied_site": "In4"}, "end_over_the_start_eV": {"r²SCAN": 0.34, "HSE06": 0.34, "DD-PBE0": 0.34, "HISS": 0.32, "HSE06, relaxed": 0.32}, "barrier_eV": {"r²SCAN": 1.06, "HSE06": 1.11, "DD-PBE0": 1.11, "HISS": 1.16, "HSE06, relaxed": 1.06}, "barrier's_range_across_methods": {"eV": 0.09, "percent_of_their_mean": 8}, "notes": ["It has no rates, as the start or the saddle has another imaginary mode, or the saddle none."]}], "notes": ["The search also has a saddle that r²SCAN converged from a structure to which HSE06 had carried a higher one."]}], "note_on_the_runs": "A run of rough relaxations has up to four, with the time of all and the steps of the longest.", "run_times": ["rough r²SCAN relaxations of a search, in our DFT code, 7 runs (167 atoms): 125 to 544 s each on 4 vCPUs (AMD EPYC).", "rough r²SCAN bands, with their saddles and descents, in our DFT code, 46 runs (167 atoms): 76 to 852 s each on 8 vCPUs (AMD EPYC).", "r²SCAN saddle search and single point, in our DFT code, 4 runs (167 atoms): 190 to 240 s each on 8 vCPUs (AMD EPYC).", "HSE06 saddle search and single point, in our DFT code, 3 runs (167 atoms): 27 to 61 s each on one H200.", "a rough r²SCAN saddle and its descents, in our DFT code (167 atoms): 707 s on 4 vCPUs (Intel Xeon).", "single points in HSE06, DD-PBE0, HISS, with the search for lower states, in our DFT code (167 atoms): 38 s on one H100.", "HSE06 saddle search and single point, in our DFT code (167 atoms): 28 s on one H100.", "r²SCAN relaxation and single point, in our DFT code, 3 runs (167 atoms): 151 to 218 s each on 8 vCPUs (AMD EPYC).", "single points in HSE06, DD-PBE0, HISS, with the search for lower states, in our DFT code, 5 runs (167 atoms): 38 to 55 s each on one H200.", "HSE06 relaxation and single point, in our DFT code, 3 runs (167 atoms): 20 to 21 s each on one H200.", "the whole cell's rough r²SCAN force constants, by finite differences, in our DFT code, 3 runs (167 atoms): 176 to 178 s each on one H200.", "the whole cell's rough r²SCAN force constants, by finite differences, in our DFT code (167 atoms): 178 s on one H100."]}